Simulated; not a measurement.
{"subject": "Diffusion of Ir along the (11-21)[1-100] symmetric tilt boundary of Ru (hcp)", "series": ["Solutes and the host's own atoms diffusing along the (11-21)[1-100] symmetric tilt boundary of Ru (hcp), in which the moving element changes", "Diffusion of Ir along grain boundaries of Ru (hcp), in which the boundary changes", "Diffusion of Ir along the (11-21)[1-100] symmetric tilt boundary of metals, in which the host changes"], "method": "Plane-wave PAW r²SCAN, at a cutoff of 570 eV, with no spin–orbit coupling, zero-point energy, tunnelling or entropy. The periodic cell has 160 sites and one defect, 9.4 Å from its images. Its size is fixed, as are the atoms at its second boundary, 12.9 Å away. The perfect crystal's cell has 96 sites, and meshes that are about as dense. A learned potential proposed the defect's forms and the hops between them, some of several atoms at once, within about 4.5 Å of the boundary. An optimiser of ours then relaxed on r²SCAN's forces the forms that might be lowest, and the forms and saddles of the lowest routes, aiming at 0.03 eV/Å, on 5 k-points and with a Gaussian smearing of 0.25 eV. Those runs had no spin. It passed by those of the host's hops that the potential, corrected by the case's DFT results, put about 0.3 eV or more under their route's top. Hops in which atoms pass from site to site in a ring round the cell were left out. Each relaxed hop was traced from end to end, in steps that move no atom by more than about 1 Å, so a short one may have no points but its ends and its top. No frequencies were calculated. Each energy is a single point on 29 k-points, with a search for lower electronic states, extrapolated from a smearing of 0.15 eV. There the program solves a few k-points and interpolates to the rest, and the search's trials take a coarser mesh. The other methods are such single points on r²SCAN's deciding structures, on 29 k-points, scaled to their own volume of Ru: PBEsol (360 eV, lengths × 0.9954) and RPBE (360 eV, lengths × 1.0116). Lengths, charges and moments are r²SCAN's. A route is a chain of hops that carries Ir on without end, at least partly along the named direction, and its migration barrier is its highest point over that defect's lowest form. A guest and its vacancy or extra atom travel together, within about half the cell's width, so routes on which they part are left out. Each activation energy counts from the lowest state in its own cell, so where the boundary binds the mover it can have a higher one than the crystal and still carry more. An activation energy adds the cost of forming that defect from the lowest state of Ir in the same cell, with the host's atoms taken from or given to the perfect crystal.", "known_errors": "In random cases without a gap, a second search, twice as hard and on another potential, changed the easiest direction's value by 0.03 eV on average (2% of the mean value), and by over 0.1 eV in 4 of 32, and the other direction's by 0.02 eV on average (1% of the mean value), and by over 0.1 eV in 3 of 32. In tests, mostly of metals' grain boundaries, a new search in a cell of about twice the area changed the easiest direction's value by 0.15 eV on average (8% of the mean value), and by over 0.1 eV in 7 of 12, and the other direction's by 0.13 eV on average (6% of the mean value), and by over 0.1 eV in 3 of 11. One ordered boundary or interface at 0 K isn't a real one, which is more disordered and has many routes.", "lab_check": "This sort missed its lab check, of activation energies in metals. Differences between guests in one metal were off by 0.41 eV, or 148% of their measured size. Differences between metals' self-diffusion were off by 0.50 eV, or 54% of their measured size. Most guests' measurements are of the triple product, which includes segregation, and were compared with the route's top over the guest in the perfect crystal. The median of three of our higher-energy boundaries stood for a polycrystal. Each was taken in its easiest direction, though a real polycrystal needs the harder ones too.", "clean_boundary": {"method": "r²SCAN", "crystal": "hcp", "disorientation_deg": 35.21, "energy_J_m2": 0.995, "excess_volume_A": 0.05, "work_of_separation_J_m2": 6.13, "roomiest_hole_radius_A": 1.89, "roomiest_hole_radius_in_the_bulk_A": 1.89, "repeat_in_coincidence_cells": 1, "found_by": "A search of 2,897 trials on interatomic potentials, ranked by the learned PET-MAD, varied the grains' slide, the boundary's number of atoms and its repeat, at the crystal's composition. r²SCAN relaxed the lowest candidates, and this is the lowest of those that ended soundly, or the simplest that ties with it."}, "in_the_perfect_crystal": [{"defect": "Ir on a site", "searched": {"PET-MAD": {"starts": 5, "forms": 1}, "r²SCAN": {"forms": 1}}, "forms": [{"form": "A", "Ir": {"neighbours_A": {"Ru": [2.65, 2.65, 2.65, 2.65, 2.65, 2.65, 2.71, 2.71, 2.71, 2.71, 2.71, 2.71]}, "next_atom_beyond_those_A": 3.78, "Voronoi_volume_A3": 13.6, "from_the_nearest_Ru_site_A": 0.0, "Bader_charge_e": -0.43}, "over_the_lowest_form_eV": {"r²SCAN": 0.0}}], "lowest_form_over_the_lowest_state_of_Ir_here_eV": {"r²SCAN": 0.0, "PBEsol": 0.0, "RPBE": 0.0}}, {"defect": "Ir in place of Ru, with one Ru vacancy", "searched": {"PET-MAD": {"starts": 40, "forms": 11, "paths": 33}, "r²SCAN": {"forms": 10, "paths": 3, "further_tops_looked_at": 1}}, "forms": [{"form": "A", "Ir": {"neighbours_A": {"Ru": [2.64, 2.64, 2.64, 2.65, 2.66, 2.66, 2.69, 2.7, 2.71, 2.72, 2.73]}, "next_atom_beyond_those_A": 3.75, "Voronoi_volume_A3": 14.6, "from_the_nearest_Ru_site_A": 0.01, "Bader_charge_e": -0.43}, "emptiest_Ru_site_before_it_was_emptied": {"neighbours_A": {"Ru": [2.64, 2.64, 2.64, 2.64, 2.64, 2.64, 2.7, 2.7, 2.7, 2.7, 2.7, 2.7]}, "next_atom_beyond_those_A": 3.78, "Voronoi_volume_A3": 13.5}, "nearest_atom_to_that_site_now_A": 2.61, "Ir_to_that_A": 2.69, "over_the_lowest_form_eV": {"r²SCAN": 0.0}}, {"form": "B", "Ir": {"neighbours_A": {"Ru": [2.64, 2.64, 2.64, 2.65, 2.65, 2.67, 2.67, 2.7, 2.7, 2.74, 2.74]}, "next_atom_beyond_those_A": 3.76, "Voronoi_volume_A3": 14.7, "from_the_nearest_Ru_site_A": 0.03, "Bader_charge_e": -0.42}, "emptiest_Ru_site_before_it_was_emptied": {"neighbours_A": {"Ru": [2.64, 2.64, 2.64, 2.64, 2.64, 2.64, 2.7, 2.7, 2.7, 2.7, 2.7, 2.7]}, "next_atom_beyond_those_A": 3.78, "Voronoi_volume_A3": 13.5}, "nearest_atom_to_that_site_now_A": 2.61, "Ir_to_that_A": 2.61, "over_the_lowest_form_eV": {"r²SCAN": 0.02}}, {"form": "C", "Ir": {"neighbours_A": {"Ru": [2.64, 2.64, 2.65, 2.66, 2.66, 2.66, 2.7, 2.7, 2.71, 2.71, 2.71, 2.72]}, "next_atom_beyond_those_A": 3.78, "Voronoi_volume_A3": 13.6, "from_the_nearest_Ru_site_A": 0.02, "Bader_charge_e": -0.45}, "emptiest_Ru_site_before_it_was_emptied": {"neighbours_A": {"Ru": [2.64, 2.64, 2.64, 2.64, 2.64, 2.64, 2.7, 2.7, 2.7, 2.7, 2.7, 2.7]}, "next_atom_beyond_those_A": 3.78, "Voronoi_volume_A3": 13.5}, "nearest_atom_to_that_site_now_A": 2.61, "Ir_to_that_A": 3.77, "over_the_lowest_form_eV": {"r²SCAN": 0.08}}], "lowest_form_over_the_lowest_state_of_Ir_here_eV": {"r²SCAN": 2.78, "PBEsol": 3.01, "RPBE": 2.62}, "main_hops": [{"hop": 1, "between_forms": ["A", "A"], "atoms_that_move_A": [["Ru", 2.68]], "Ru_at_the_top": {"neighbours_A": {"Ru": [2.43, 2.43, 2.51, 2.83, 2.83, 2.83, 2.83], "Ir": [2.44]}, "next_atom_beyond_those_A": 3.51, "Voronoi_volume_A3": 16.8, "Bader_charge_e": 0.13}, "top_over_its_two_ends_eV": {"r²SCAN": [2.52, 2.52]}, "top_over_the_lowest_form_eV": {"r²SCAN": 2.52}}, {"hop": 2, "between_forms": ["A", "A"], "atoms_that_move_A": [["Ir", 2.68]], "Ir_at_the_top": {"neighbours_A": {"Ru": [2.42, 2.46, 2.46, 2.56, 2.79, 2.79, 2.79, 2.79]}, "next_atom_beyond_those_A": 3.48, "Voronoi_volume_A3": 16.8, "Bader_charge_e": -0.31}, "top_over_its_two_ends_eV": {"r²SCAN": [2.61, 2.61]}, "top_over_the_lowest_form_eV": {"r²SCAN": 2.61}}], "lowest_route_in_any_direction": {"hops_in_a_repeat": 4, "repeat_A": 2.7, "highest_hop": 2, "migration_barrier_eV": {"r²SCAN": 2.61, "PBEsol": 2.69, "RPBE": 2.4}}}, {"defect": "Ir as an interstitial, or on a site beside an interstitial Ru atom", "not_calculated": "The learned potential put this defect's forms, and any routes that it found, over 1 eV above another's."}], "at_the_boundary": [{"defect": "Ir on a site", "searched": {"PET-MAD": {"starts": 23, "forms": 7}, "r²SCAN": {"forms": 7}}, "forms": [{"form": "A", "Ir": {"height_A": 0.0, "neighbours_A": {"Ru": [2.6, 2.6, 2.62, 2.63, 2.65, 2.65, 2.71, 2.71, 2.79, 2.79, 2.84, 2.86]}, "next_atom_beyond_those_A": 3.63, "Voronoi_volume_A3": 13.9, "from_the_nearest_Ru_site_A": 0.01, "Bader_charge_e": -0.46}, "over_the_lowest_form_eV": {"r²SCAN": 0.0}}, {"form": "B", "Ir": {"height_A": 0.72, "neighbours_A": {"Ru": [2.55, 2.59, 2.62, 2.66, 2.66, 2.66, 2.67, 2.68, 2.72, 2.72, 2.97, 3.09]}, "next_atom_beyond_those_A": 3.43, "Voronoi_volume_A3": 13.9, "from_the_nearest_Ru_site_A": 0.01, "Bader_charge_e": -0.43}, "over_the_lowest_form_eV": {"r²SCAN": 0.03}}], "lowest_form_over_the_lowest_state_of_Ir_here_eV": {"r²SCAN": 0.0, "PBEsol": 0.0, "RPBE": 0.0}}, {"defect": "Ir in place of Ru, with one Ru vacancy", "searched": {"PET-MAD": {"starts": 267, "forms": 238, "paths": 500}, "r²SCAN": {"forms": 37, "paths": 26, "further_tops_looked_at": 13}}, "forms": [{"form": "A", "Ir": {"height_A": 0.03, "neighbours_A": {"Ru": [2.59, 2.6, 2.62, 2.64, 2.64, 2.65, 2.7, 2.72, 2.74, 2.81, 2.86]}, "next_atom_beyond_those_A": 3.63, "Voronoi_volume_A3": 14.6, "from_the_nearest_Ru_site_A": 0.05, "Bader_charge_e": -0.46}, "emptiest_Ru_site_before_it_was_emptied": {"height_A": 0.72, "neighbours_A": {"Ru": [2.52, 2.57, 2.61, 2.64, 2.65, 2.65, 2.66, 2.67, 2.7, 2.72, 2.99, 3.11]}, "next_atom_beyond_those_A": 3.41, "Voronoi_volume_A3": 13.7}, "nearest_atom_to_that_site_now_A": 2.37, "Ir_to_that_A": 2.63, "over_the_lowest_form_eV": {"r²SCAN": 0.0}}, {"form": "B", "Ir": {"height_A": 0.05, "neighbours_A": {"Ru": [2.59, 2.64, 2.66, 2.66, 2.67, 2.68, 2.74, 2.75, 2.76, 2.81, 2.95]}, "next_atom_beyond_those_A": 3.51, "Voronoi_volume_A3": 15.5, "from_the_nearest_Ru_site_A": 0.13, "Bader_charge_e": -0.44}, "emptiest_Ru_site_before_it_was_emptied": {"height_A": 1.34, "neighbours_A": {"Ru": [2.57, 2.58, 2.58, 2.63, 2.67, 2.67, 2.68, 2.69, 2.69, 2.7, 2.85, 3.11]}, "next_atom_beyond_those_A": 3.41, "Voronoi_volume_A3": 13.7}, "nearest_atom_to_that_site_now_A": 2.34, "Ir_to_that_A": 2.45, "over_the_lowest_form_eV": {"r²SCAN": 0.01}}, {"form": "C", "Ir": {"height_A": 0.04, "neighbours_A": {"Ru": [2.55, 2.62, 2.64, 2.69, 2.7, 2.7, 2.7, 2.73, 2.77, 2.82, 2.83]}, "next_atom_beyond_those_A": 3.66, "Voronoi_volume_A3": 15.2, "from_the_nearest_Ru_site_A": 0.07, "Bader_charge_e": -0.45}, "emptiest_Ru_site_before_it_was_emptied": {"height_A": 0.72, "neighbours_A": {"Ru": [2.52, 2.57, 2.61, 2.64, 2.65, 2.65, 2.66, 2.67, 2.7, 2.72, 2.99, 3.11]}, "next_atom_beyond_those_A": 3.41, "Voronoi_volume_A3": 13.7}, "nearest_atom_to_that_site_now_A": 2.38, "Ir_to_that_A": 2.55, "over_the_lowest_form_eV": {"r²SCAN": 0.02}}, {"form": "D", "Ir": {"height_A": 0.7, "neighbours_A": {"Ru": [2.56, 2.62, 2.63, 2.65, 2.66, 2.7, 2.71, 2.8, 2.81, 2.86, 2.87]}, "next_atom_beyond_those_A": 3.6, "Voronoi_volume_A3": 15.5, "from_the_nearest_Ru_site_A": 0.21, "Bader_charge_e": -0.43}, "emptiest_Ru_site_before_it_was_emptied": {"height_A": 1.34, "neighbours_A": {"Ru": [2.57, 2.58, 2.58, 2.63, 2.67, 2.67, 2.68, 2.69, 2.69, 2.7, 2.85, 3.11]}, "next_atom_beyond_those_A": 3.41, "Voronoi_volume_A3": 13.7}, "nearest_atom_to_that_site_now_A": 2.38, "Ir_to_that_A": 2.38, "over_the_lowest_form_eV": {"r²SCAN": 0.03}}, {"form": "E", "Ir": {"height_A": 0.71, "neighbours_A": {"Ru": [2.56, 2.56, 2.6, 2.64, 2.64, 2.64, 2.66, 2.68, 2.69, 2.75, 2.8]}, "next_atom_beyond_those_A": 3.41, "Voronoi_volume_A3": 13.7, "from_the_nearest_Ru_site_A": 0.05, "Bader_charge_e": -0.45}, "emptiest_Ru_site_before_it_was_emptied": {"height_A": 1.34, "neighbours_A": {"Ru": [2.57, 2.58, 2.58, 2.63, 2.67, 2.67, 2.68, 2.69, 2.69, 2.7, 2.85, 3.11]}, "next_atom_beyond_those_A": 3.41, "Voronoi_volume_A3": 13.7}, "nearest_atom_to_that_site_now_A": 2.35, "Ir_to_that_A": 3.1, "over_the_lowest_form_eV": {"r²SCAN": 0.06}}, {"form": "F", "Ir": {"height_A": 0.63, "neighbours_A": {"Ru": [2.59, 2.61, 2.63, 2.64, 2.67, 2.7, 2.71, 2.74, 2.75, 2.79, 2.9]}, "next_atom_beyond_those_A": 3.49, "Voronoi_volume_A3": 14.9, "from_the_nearest_Ru_site_A": 0.14, "Bader_charge_e": -0.45}, "emptiest_Ru_site_before_it_was_emptied": {"height_A": 0.0, "neighbours_A": {"Ru": [2.58, 2.58, 2.61, 2.61, 2.65, 2.65, 2.71, 2.71, 2.78, 2.78, 2.85, 2.85]}, "next_atom_beyond_those_A": 3.63, "Voronoi_volume_A3": 13.7}, "nearest_atom_to_that_site_now_A": 2.42, "Ir_to_that_A": 2.55, "over_the_lowest_form_eV": {"r²SCAN": 0.15}}, {"form": "G", "Ir": {"height_A": 1.27, "neighbours_A": {"Ru": [2.6, 2.64, 2.65, 2.65, 2.66, 2.67, 2.69, 2.74, 2.77, 2.88, 2.92]}, "next_atom_beyond_those_A": 3.44, "Voronoi_volume_A3": 15.4, "from_the_nearest_Ru_site_A": 0.14, "Bader_charge_e": -0.41}, "emptiest_Ru_site_before_it_was_emptied": {"height_A": 0.0, "neighbours_A": {"Ru": [2.58, 2.58, 2.61, 2.61, 2.65, 2.65, 2.71, 2.71, 2.78, 2.78, 2.85, 2.85]}, "next_atom_beyond_those_A": 3.63, "Voronoi_volume_A3": 13.7}, "nearest_atom_to_that_site_now_A": 2.44, "Ir_to_that_A": 2.44, "over_the_lowest_form_eV": {"r²SCAN": 0.17}}], "lowest_form_over_the_lowest_state_of_Ir_here_eV": {"r²SCAN": 1.86, "PBEsol": 2.06, "RPBE": 1.77}, "main_hops": [{"hop": 1, "between_forms": ["B", "G"], "atoms_that_move_A": [["Ir", 2.32]], "Ir_at_the_top": {"height_A": 0.71, "neighbours_A": {"Ru": [2.52, 2.56, 2.59, 2.6, 2.74, 2.88, 2.88, 2.89, 3.15]}, "next_atom_beyond_those_A": 3.2, "Voronoi_volume_A3": 17.2, "Bader_charge_e": -0.34}, "top_over_its_two_ends_eV": {"r²SCAN": [1.31, 1.15]}, "top_over_the_lowest_form_eV": {"r²SCAN": 1.33}}, {"hop": 2, "between_forms": ["one that isn't listed", "one that isn't listed"], "atoms_that_move_A": [["Ru", 2.45]], "Ru_at_the_top": {"height_A": 0.27, "neighbours_A": {"Ru": [2.39, 2.49, 2.54, 2.58, 2.74, 3.0, 3.0, 3.0]}, "next_atom_beyond_those_A": 3.25, "Voronoi_volume_A3": 16.9, "Bader_charge_e": 0.06}, "top_over_the_lowest_form_eV": {"r²SCAN": 1.38}}, {"hop": 3, "between_forms": ["one that isn't listed", "one that isn't listed"], "atoms_that_move_A": [["Ru", 2.47]], "Ru_at_the_top": {"height_A": 0.27, "neighbours_A": {"Ru": [2.39, 2.49, 2.54, 2.59, 2.75, 3.0, 3.0, 3.01]}, "next_atom_beyond_those_A": 3.25, "Voronoi_volume_A3": 16.9, "Bader_charge_e": 0.06}, "top_over_the_lowest_form_eV": {"r²SCAN": 1.4}}, {"hop": 4, "between_forms": ["one that isn't listed", "G"], "atoms_that_move_A": [["Ru", 2.46]], "Ru_at_the_top": {"height_A": 0.23, "neighbours_A": {"Ir": [2.45], "Ru": [2.46, 2.54, 2.55, 2.75]}, "next_atom_beyond_those_A": 3.03, "Voronoi_volume_A3": 16.9, "Bader_charge_e": 0.11}, "top_over_the_lowest_form_eV": {"r²SCAN": 1.4}}, {"hop": 5, "between_forms": ["E", "D"], "atoms_that_move_A": [["Ru", 2.55]], "Ru_at_the_top": {"height_A": 0.02, "neighbours_A": {"Ru": [2.45, 2.47, 2.59, 2.6, 2.63, 2.84, 2.85], "Ir": [2.63]}, "next_atom_beyond_those_A": 3.35, "Voronoi_volume_A3": 16.6, "Bader_charge_e": 0.11, "moment_muB": 0.35}, "top_over_its_two_ends_eV": {"r²SCAN": [1.4, 1.43]}, "top_over_the_lowest_form_eV": {"r²SCAN": 1.46}}, {"hop": 6, "between_forms": ["C", "F"], "atoms_that_move_A": [["Ir", 2.49]], "Ir_at_the_top": {"height_A": 0.26, "neighbours_A": {"Ru": [2.43, 2.5, 2.56, 2.59, 2.73, 2.99, 2.99, 3.01]}, "next_atom_beyond_those_A": 3.25, "Voronoi_volume_A3": 17.0, "Bader_charge_e": -0.36}, "top_over_its_two_ends_eV": {"r²SCAN": [1.47, 1.34]}, "top_over_the_lowest_form_eV": {"r²SCAN": 1.49}}], "lowest_route_along_[1-100]": {"hops_in_a_repeat": 38, "repeat_A": {"[1-100]": 9.37, "[11-2-6]": 0.0}, "highest_hop": 5, "migration_barrier_eV": {"r²SCAN": 1.46, "PBEsol": 1.52, "RPBE": 1.35}}, "lowest_route_along_[11-2-6]": {"hops_in_a_repeat": 20, "repeat_A": {"[1-100]": 2.34, "[11-2-6]": 4.47}, "highest_hop": 6, "migration_barrier_eV": {"r²SCAN": 1.49, "PBEsol": 1.53, "RPBE": 1.37}}}, {"defect": "Ir as an interstitial, or on a site beside an interstitial Ru atom", "not_calculated": "The learned potential put this defect's forms, and any routes that it found, over 1 eV above another's."}], "result": {"in the perfect crystal": {"carried_in_r²SCAN_by": "Ir in place of Ru, with one Ru vacancy", "activation_energy_eV": {"r²SCAN": 5.39, "PBEsol": 5.7, "RPBE": 5.02}}, "along [1-100]": {"carried_in_r²SCAN_by": "Ir in place of Ru, with one Ru vacancy", "activation_energy_eV": {"r²SCAN": 3.32, "PBEsol": 3.58, "RPBE": 3.12}}, "along [11-2-6]": {"carried_in_r²SCAN_by": "Ir in place of Ru, with one Ru vacancy", "activation_energy_eV": {"r²SCAN": 3.35, "PBEsol": 3.59, "RPBE": 3.14}}, "segregation_energy_eV_negative_if_bound": {"r²SCAN": 0.0, "PBEsol": 0.0, "RPBE": 0.0}, "easiest_top_over_the_lowest_state_in_the_perfect_crystal_eV": {"r²SCAN": 3.32, "PBEsol": 3.58, "RPBE": 3.12}, "easiest_direction_less_the_perfect_crystal_eV": {"r²SCAN": -2.07, "PBEsol": -2.12, "RPBE": -1.9}, "agreement": "The methods agree on the sign. In r²SCAN, PBEsol and RPBE the activation energy is lower along the boundary. They span 0.22 eV, or 10% of the largest.", "with_the_segregation_energy_counted": {"about": "That difference plus the segregation energy is the change in the activation energy of the flux of Ir, while it's dilute and in equilibrium with the perfect crystal. A strongly bound one soon fills its sites, and then gains less.", "easiest_direction_less_the_perfect_crystal_eV": {"r²SCAN": -2.07, "PBEsol": -2.12, "RPBE": -1.9}, "agreement": "The methods agree on the sign. In r²SCAN, PBEsol and RPBE that flux has a lower activation energy along the boundary. They span 0.22 eV, or 10% of the largest."}, "log10_rates": {"about": "The common logarithm of (kT/h) exp(−E/kT), per second, with that activation energy as E. The prefactor is assumed, and entropies and correlation are left out, so it may be off by a few powers of ten.", "at_100_C": {"easiest direction": {"r²SCAN": -31.9, "PBEsol": -35.5, "RPBE": -29.2, "spread": 6.3}, "perfect crystal": {"r²SCAN": -59.9, "PBEsol": -64.1, "RPBE": -54.9, "spread": 9.2}}, "at_400_C": {"easiest direction": {"r²SCAN": -11.7, "PBEsol": -13.7, "RPBE": -10.2, "spread": 3.5}, "perfect crystal": {"r²SCAN": -27.2, "PBEsol": -29.5, "RPBE": -24.4, "spread": 5.1}}}}, "structures": {"of": "Ir in place of Ru, with one Ru vacancy, at the boundary, relaxed in r²SCAN", "cell_A": [[9.3673, 0.0, 0.0], [-4.6836, 8.9433, 0.0], [0.0, 0.0, 25.8807]], "boundary_at_z_A": 12.94, "symbols": "Ru Ru Ru Ru Ru Ru Ru Ru Ru Ru Ru Ru Ru Ru Ru Ru Ru Ru Ru Ru Ru Ru Ru Ru Ru Ru Ru Ru Ru Ru Ru Ru Ru Ru Ru Ru Ru Ru Ru Ru Ru Ru Ru Ru Ru Ru Ru Ru Ru Ru Ru Ru Ru Ru Ru Ru Ru Ru Ru Ru Ru Ru Ru Ru Ru Ru Ru Ru Ru Ru Ru Ru Ru Ru Ru Ru Ru Ru Ru Ru Ru Ru Ru Ru Ru Ru Ru Ru Ru Ru Ru Ru Ru Ru Ru Ru Ru Ru Ru Ru Ru Ru Ru Ru Ru Ru Ru Ru Ru Ru Ru Ru Ru Ru Ru Ru Ru Ru Ru Ru Ru Ru Ru Ru Ru Ru Ru Ru Ru Ru Ru Ru Ru Ru Ru Ru Ru Ru Ru Ru Ru Ru Ru Ru Ru Ru Ru Ru Ru Ru Ru Ru Ru Ru Ru Ru Ru Ru Ir", "lowest_form_A": [[2.34, 2.52, 0.0], [1.03, 0.38, 0.72], [0.16, 2.82, 1.34], [3.35, 0.81, 1.94], [1.33, 0.81, 23.94], [-0.16, 2.82, 24.54], [3.65, 0.38, 25.16], [0.0, 6.99, 0.0], [-1.31, 4.85, 0.72], [-2.18, 7.29, 1.34], [1.01, 5.28, 1.94], [-1.01, 5.28, 23.94], [-2.5, 7.29, 24.54], [1.31, 4.85, 25.16], [7.02, 2.52, 0.0], [5.72, 0.38, 0.72], [4.84, 2.82, 1.34], [8.03, 0.81, 1.94], [6.02, 0.81, 23.94], [4.53, 2.82, 24.54], [8.33, 0.38, 25.16], [4.68, 6.99, 0.0], [3.38, 4.85, 0.72], [2.5, 7.29, 1.34], [5.69, 5.28, 1.94], [3.68, 5.28, 23.94], [2.18, 7.29, 24.54], [5.99, 4.85, 25.16], [2.49, 3.22, 2.61], [0.96, 1.19, 3.25], [0.18, 3.65, 3.89], [3.3, 1.62, 4.54], [2.52, 4.05, 5.2], [0.96, 2.02, 5.84], [2.51, -0.01, 6.48], [3.3, 2.42, 7.12], [0.16, 0.39, 7.76], [0.94, 2.82, 8.42], [2.5, 0.78, 9.06], [-1.39, 3.25, 9.7], [0.14, 1.21, 10.38], [0.99, 3.63, 11.02], [2.44, 1.56, 11.65], [-1.34, 4.11, 12.22], [1.33, 4.12, 13.67], [2.22, 1.67, 14.27], [-0.99, 3.68, 14.87], [-0.13, 1.24, 15.52], [1.38, 3.29, 16.18], [2.18, 0.84, 16.82], [-0.95, 2.86, 17.47], [-0.17, 0.42, 18.11], [1.39, 2.45, 18.77], [2.17, 0.01, 19.4], [-0.96, 2.04, 20.04], [2.17, 4.07, 20.69], [1.38, 1.63, 21.34], [-0.18, 3.66, 21.99], [3.72, 1.2, 22.63], [2.19, 3.23, 23.27], [0.15, 7.7, 2.61], [-1.38, 5.67, 3.25], [-2.16, 8.12, 3.89], [0.96, 6.08, 4.55], [0.17, 8.53, 5.19], [-1.39, 6.49, 5.84], [0.17, 4.46, 6.48], [0.95, 6.9, 7.11], [-2.17, 4.86, 7.76], [-1.39, 7.31, 8.4], [0.17, 5.27, 9.07], [-3.74, 7.72, 9.7], [-2.2, 5.7, 10.34], [-1.38, 8.13, 11.0], [0.15, 6.1, 11.63], [-2.38, 6.49, 12.89], [-1.02, 8.58, 13.67], [-0.16, 6.14, 14.28], [-3.31, 8.16, 14.88], [-2.47, 5.73, 15.53], [-0.94, 7.75, 16.18], [-0.17, 5.3, 16.82], [-3.28, 7.34, 17.44], [-2.51, 4.89, 18.12], [-0.95, 6.92, 18.77], [-0.17, 4.48, 19.4], [-3.3, 6.51, 20.04], [-0.17, 8.54, 20.69], [-0.96, 6.1, 21.33], [-2.52, 8.13, 21.99], [1.38, 5.68, 22.63], [-0.15, 7.7, 23.27], [7.18, 3.22, 2.61], [5.65, 1.19, 3.25], [4.86, 3.65, 3.89], [7.98, 1.62, 4.54], [7.2, 4.06, 5.2], [5.64, 2.02, 5.84], [7.19, -0.02, 6.47], [7.98, 2.42, 7.11], [4.85, 0.4, 7.76], [5.63, 2.83, 8.42], [7.19, 0.81, 9.04], [3.28, 3.22, 9.72], [4.83, 1.23, 10.34], [5.68, 3.65, 11.01], [7.18, 1.62, 11.6], [3.36, 4.09, 12.19], [4.68, 1.96, 12.94], [6.0, 4.1, 13.67], [6.9, 1.64, 14.25], [3.69, 3.69, 14.89], [4.56, 1.25, 15.54], [6.08, 3.28, 16.18], [6.86, 0.83, 16.81], [3.74, 2.86, 17.47], [4.52, 0.42, 18.13], [6.07, 2.45, 18.77], [6.86, 0.01, 19.4], [3.72, 2.04, 20.04], [6.85, 4.07, 20.68], [6.07, 1.63, 21.34], [4.5, 3.66, 21.99], [8.4, 1.2, 22.63], [6.87, 3.23, 23.27], [4.83, 7.7, 2.61], [3.31, 5.67, 3.26], [2.52, 8.12, 3.89], [5.64, 6.09, 4.54], [4.86, 8.52, 5.2], [3.29, 6.49, 5.84], [4.85, 4.46, 6.48], [5.63, 6.9, 7.15], [2.51, 4.85, 7.76], [3.28, 7.3, 8.4], [4.84, 5.27, 9.07], [0.95, 7.72, 9.72], [2.48, 5.68, 10.32], [3.29, 8.1, 10.95], [4.82, 6.16, 11.68], [1.0, 8.56, 12.21], [2.38, 6.42, 12.9], [3.75, 8.54, 13.54], [4.56, 6.16, 14.29], [1.4, 8.15, 14.84], [2.2, 5.73, 15.54], [3.73, 7.76, 16.17], [4.51, 5.3, 16.82], [1.4, 7.34, 17.47], [2.17, 4.89, 18.12], [3.73, 6.92, 18.76], [4.51, 4.48, 19.4], [1.38, 6.52, 20.04], [4.51, 8.54, 20.68], [3.73, 6.1, 21.34], [2.16, 8.13, 21.99], [6.06, 5.68, 22.63], [4.53, 7.7, 23.27], [0.04, 1.96, 12.91]], "top_of_the_easiest_route_A": [[2.34, 2.52, 0.0], [1.03, 0.38, 0.72], [0.16, 2.82, 1.34], [3.35, 0.81, 1.94], [1.33, 0.81, 23.94], [-0.16, 2.82, 24.54], [3.65, 0.38, 25.16], [0.0, 6.99, 0.0], [-1.31, 4.85, 0.72], [-2.18, 7.29, 1.34], [1.01, 5.28, 1.94], [-1.01, 5.28, 23.94], [-2.5, 7.29, 24.54], [1.31, 4.85, 25.16], [7.02, 2.52, 0.0], [5.72, 0.38, 0.72], [4.84, 2.82, 1.34], [8.03, 0.81, 1.94], [6.02, 0.81, 23.94], [4.53, 2.82, 24.54], [8.33, 0.38, 25.16], [4.68, 6.99, 0.0], [3.38, 4.85, 0.72], [2.5, 7.29, 1.34], [5.69, 5.28, 1.94], [3.68, 5.28, 23.94], [2.18, 7.29, 24.54], [5.99, 4.85, 25.16], [2.5, 3.23, 2.61], [0.98, 1.2, 3.25], [0.2, 3.65, 3.89], [3.32, 1.62, 4.54], [2.54, 4.06, 5.2], [0.98, 2.04, 5.84], [2.54, -0.0, 6.48], [3.33, 2.42, 7.11], [0.2, 0.41, 7.76], [1.0, 2.85, 8.41], [2.55, 0.81, 9.07], [-1.35, 3.27, 9.68], [0.18, 1.26, 10.34], [1.02, 3.72, 11.05], [2.5, 1.65, 11.59], [0.0, 1.96, 12.94], [1.28, 4.15, 13.69], [2.15, 1.67, 14.28], [-1.01, 3.72, 14.83], [-0.18, 1.26, 15.54], [1.35, 3.27, 16.19], [2.14, 0.82, 16.82], [-1.0, 2.84, 17.47], [-0.2, 0.4, 18.12], [1.36, 2.44, 18.77], [2.14, -0.0, 19.41], [-0.98, 2.04, 20.04], [2.14, 4.06, 20.69], [1.36, 1.62, 21.34], [-0.2, 3.65, 21.99], [3.71, 1.2, 22.63], [2.18, 3.23, 23.27], [0.16, 7.7, 2.61], [-1.36, 5.67, 3.25], [-2.14, 8.13, 3.89], [0.98, 6.09, 4.54], [0.2, 8.54, 5.19], [-1.36, 6.51, 5.84], [0.2, 4.48, 6.5], [1.0, 6.91, 7.11], [-2.14, 4.88, 7.76], [-1.34, 7.31, 8.41], [0.22, 5.29, 9.05], [-3.69, 7.75, 9.7], [-2.14, 5.72, 10.31], [-1.26, 8.05, 11.06], [0.01, 6.32, 12.92], [-3.65, 8.57, 12.24], [-2.46, 6.43, 13.06], [-1.04, 8.57, 13.67], [-3.37, 8.13, 14.91], [-2.55, 5.7, 15.59], [-0.99, 7.73, 16.16], [-0.22, 5.29, 16.82], [-3.34, 7.32, 17.49], [-2.56, 4.87, 18.14], [-1.0, 6.91, 18.77], [-0.2, 4.47, 19.38], [-3.33, 6.5, 20.05], [-0.2, 8.53, 20.69], [-0.98, 6.09, 21.34], [-2.54, 8.12, 21.99], [1.36, 5.67, 22.63], [-0.16, 7.7, 23.27], [7.18, 3.23, 2.61], [5.66, 1.2, 3.25], [4.88, 3.65, 3.89], [8.0, 1.62, 4.54], [7.22, 4.07, 5.19], [5.67, 2.03, 5.84], [7.22, 0.0, 6.47], [8.01, 2.44, 7.12], [4.89, 0.4, 7.77], [5.66, 2.85, 8.41], [7.22, 0.83, 9.06], [3.33, 3.26, 9.69], [4.85, 1.23, 10.35], [5.7, 3.66, 11.0], [7.21, 1.67, 11.6], [3.38, 4.08, 12.21], [4.68, 1.95, 12.94], [5.97, 4.08, 13.68], [6.86, 1.64, 14.29], [3.66, 3.66, 14.88], [4.51, 1.22, 15.53], [6.04, 3.25, 16.19], [6.81, 0.8, 16.81], [3.7, 2.84, 17.46], [4.48, 0.39, 18.11], [6.03, 2.42, 18.77], [6.82, -0.01, 19.4], [3.7, 2.03, 20.04], [6.82, 4.06, 20.69], [6.05, 1.62, 21.34], [4.49, 3.65, 21.99], [8.39, 1.2, 22.63], [6.86, 3.23, 23.27], [4.84, 7.7, 2.61], [3.32, 5.67, 3.25], [2.54, 8.13, 3.89], [5.66, 6.1, 4.54], [4.88, 8.54, 5.19], [3.33, 6.5, 5.83], [4.88, 4.47, 6.47], [5.67, 6.92, 7.12], [2.56, 4.88, 7.74], [3.34, 7.33, 8.39], [4.89, 5.3, 9.08], [0.99, 7.74, 9.72], [2.55, 5.71, 10.3], [3.37, 8.14, 10.97], [4.89, 6.11, 11.61], [1.04, 8.59, 12.2], [2.46, 6.44, 12.83], [3.65, 8.58, 13.65], [4.47, 6.11, 14.28], [1.25, 8.04, 14.82], [2.13, 5.71, 15.56], [3.68, 7.75, 16.18], [4.47, 5.29, 16.8], [1.34, 7.31, 17.46], [2.14, 4.88, 18.12], [3.7, 6.91, 18.76], [4.49, 4.47, 19.41], [1.36, 6.5, 20.04], [4.49, 8.54, 20.69], [3.7, 6.09, 21.34], [2.14, 8.12, 21.99], [6.05, 5.67, 22.63], [4.52, 7.7, 23.27], [-1.29, 4.15, 12.2]]}, "run_times": ["search for forms and paths on the learned potential PET-MAD, 18 runs (95 to 160 atoms): 2 to 2,292 s each on 8 vCPUs (AMD EPYC, Intel Xeon).", "search for forms and paths on the learned potential PET-MAD, 2 runs (159 to 161 atoms): 2,930 to 5,761 s each on 16 vCPUs (AMD EPYC, Intel Xeon).", "force constants on the learned potential PET-MAD, from which DFT's optimiser starts, 25 runs (159 to 160 atoms): 65 to 239 s each on 8 vCPUs (AMD EPYC, Intel Xeon).", "r²SCAN relaxations of forms, paths and saddles in the DFT code, 27 runs (159 to 160 atoms): 20 to 192 s each on one H100.", "r²SCAN single point, with a search for lower electronic states, in the DFT code, 23 runs (95 to 160 atoms): 33 to 132 s each on one H100.", "PBEsol stresses of the perfect crystal, for its lattice, in the DFT code (2 atoms): 13 s on 16 vCPUs (AMD EPYC).", "PBEsol single point, with a search for lower electronic states, in the DFT code, 6 runs (159 to 160 atoms): 28 to 36 s each on one H100.", "RPBE stresses of the perfect crystal, for its lattice, in the DFT code (2 atoms): 13 s on 16 vCPUs (AMD EPYC).", "RPBE single point, with a search for lower electronic states, in the DFT code, 7 runs (159 to 160 atoms): 29 to 36 s each on one H100.", "PBEsol single point, with a search for lower electronic states, in the DFT code (160 atoms): 29 s on one H200.", "r²SCAN relaxations of forms, paths and saddles in the DFT code, 14 runs (95 to 96 atoms): 239 to 916 s each on 8 vCPUs (AMD EPYC 9755).", "PBEsol single point, with a search for lower electronic states, in the DFT code, 5 runs (95 to 96 atoms): 238 to 627 s each on 8 vCPUs (AMD EPYC, AMD EPYC 9755).", "RPBE single point, with a search for lower electronic states, in the DFT code, 5 runs (95 to 96 atoms): 251 to 609 s each on 8 vCPUs (AMD EPYC, AMD EPYC 9755)."]}